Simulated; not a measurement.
{"property": "how strain changes a point defect's energies", "host": "monoclinic ZrO2", "formula": "ZrO2", "defect": "Os on a site of Zr", "symbol": "Os_Zr", "method": "Plane-wave PAW DFT, in a supercell of 144 sites with one k-point away from Γ, Gaussian smearing of 0.01 eV and no symmetry, at 0 K and without vibrations, dispersion or spin–orbit coupling. Each charge starts from its own lowest site, structure and spin, which a search of many sites, rebonded shapes and random moves had found in r²SCAN and HSE06, without strain. HSE06 relaxed the atoms to 0.005 eV/Å without strain, and to 0.01 at each strain of the series. DD-r²SCAN and r²SCAN each moved the atoms again, without strain. Each method has its own lattice and elastic constants, and its cutoff's middle is 510 eV in HSE06, 570 eV in DD-r²SCAN and 570 eV in r²SCAN. DD-r²SCAN is a dielectric-dependent global hybrid on r²SCAN, whose 20.6% of exact exchange is the inverse of r²SCAN's optical permittivity. Each relaxed cell was searched for lower electronic states, with an open shell's net spin held. A strained one starts from the unstrained structure and magnetic order, so another form may come lower under strain. Dipoles come from the stress less the perfect supercell's, averaged over the defect's own symmetry. Charged formation energies have Kumagai and Oba's correction, with r²SCAN's static permittivity and its slope in the strain. Their dipoles take the band edge's own slope, in place of the program's estimated offset.", "known_error": "Against measurements, and as a share of their mean size, HSE06 missed the volumes of 12 dopants in Si, Ge, GaAs and diamond by 20% on average, the pressure shifts of 16 levels in Si, Ge, GaAs and InP by 19%, and the traceless dipoles of 6 defects in Si and diamond by 26%, with every clear sign right. Most of those levels' shifts are largely the band's own. No other host was checked, and so no oxide or nitride.", "definitions": "Strain and stress are positive in tension. The conventional cell's a lies along x and its b in the plane of x and y, and tensors are listed as xx, yy, zz, yz, xz and xy. The elastic dipole is minus the formation energy's slope in the strain, with the atoms' chemical potentials fixed. The relaxation volume is that energy's slope in the pressure, where 1 Å³ is 6.24 meV/GPa. It's the crystal's change of volume at a fixed number of sites. An atom's listed neighbours are only its nearest, and may leave out bonds that are over about a tenth longer. A charged defect's values depend on where its electrons go, and have the Fermi level tied to the valence band's top unless they name the conduction band. Where a strain splits either edge, dipoles and slopes take its mean, while the series takes the highest valence state and the lowest conduction one. Under biaxial strain the crystal is a film on the named plane with a free face, and under uniaxial stress a bar along the named direction with free sides, both by linear elasticity. The values hold only for the printed form and its copies under the host's symmetry. Any form on an unlike site or along an unlike bond wasn't strained, though it can lie close in energy and have slopes of the other sign.", "notes": ["By the search it can also take the charge -4, -2, +2 and +3, at which it wasn't strained.", "All the methods share a supercell and k-point that needn't have the host's symmetry. Where an unpaired electron has nearly equal orbitals to choose from, that can pick one or turn the dipole."], "host_crystal": {"space_group": "P2_1/c", "a_b_c_Å": {"HSE06": [5.15, 5.197, 5.323], "DD-r²SCAN": [5.135, 5.199, 5.305], "r²SCAN": [5.153, 5.225, 5.33]}, "β_in_HSE06_degrees": 99.6, "volume_per_atom_Å3": {"HSE06": 11.71, "DD-r²SCAN": 11.65, "r²SCAN": 11.8}, "bulk_modulus_GPa": {"HSE06": 203, "DD-r²SCAN": 185, "r²SCAN": 176}, "elastic_constants_in_HSE06_GPa": {"C11": 344, "C12": 177, "C13": 107, "C15": 45, "C22": 393, "C23": 170, "C25": -6, "C33": 293, "C35": 1, "C44": 87, "C46": -10, "C55": 92, "C66": 130}, "band_gap_eV": {"HSE06": 5.3, "DD-r²SCAN": 6.02, "r²SCAN": 4.15}, "gap_under_pressure_meV_per_GPa": {"HSE06": -3.6, "DD-r²SCAN": 1.9, "r²SCAN": 0.8}, "dipole_to_add_per_unit_charge_for_the_conduction_band_in_HSE06_eV": [0.1, 3.7, -3.5, 0.0, -2.1, 0.0]}, "states": [{"charge": 1, "net_spin_μB": 3, "structure_in_HSE06": {"point_group_within_0.04_Å": "1", "in_words": "One Os has 6 O at 1.90 to 2.04 Å, and lies 0.26 Å from a site of Zr, which in the perfect crystal has 7 neighbours at a mean 2.15 Å. The host's other largest moves are O by 0.32 Å. The largest moments, in μB, are 2.10 on Os, 0.17 on O, 0.17 on O and 0.10 on O.", "nearest_atoms_Å": ["Os 0.00 0.00 0.00", "O -1.59 1.02 -0.09", "O -0.69 -0.75 -1.65", "O -0.97 -1.42 0.90", "O 1.09 1.40 -1.01", "O 0.73 1.15 1.51", "O 1.56 -1.14 -0.64", "O 1.38 -1.34 2.07"]}, "Bader_charges_and_volumes_in_HSE06": "Os +2.46 e and 10.8 Å³; the perfect host's O -1.36 e and 12.7 Å³; the perfect host's Zr +2.73 e and 9.8 Å³", "elastic_dipole_eV": {"HSE06": [-4.9, -6.6, 3.0, -1.3, 3.2, -6.3], "DD-r²SCAN": [-5.4, -7.1, 2.0, -1.5, 3.2, -6.4], "r²SCAN": [-4.7, -6.3, 2.1, -1.4, 2.9, -6.1]}, "relaxation_volume_Å3": {"HSE06": -1.6, "DD-r²SCAN": -1.8, "r²SCAN": -1.6}, "relaxation_volume_with_the_Fermi_level_at_the_conduction_band_Å3": {"HSE06": -2.2, "DD-r²SCAN": -1.5, "r²SCAN": -1.5}, "slopes_of_the_formation_energy": {"meV_per_%_of_biaxial_strain": {"(0 0 1)": {"HSE06": 156, "DD-r²SCAN": 156, "r²SCAN": 142}}, "meV_per_%_of_strain_under_uniaxial_stress": {"[1 0 0]": {"HSE06": 43, "DD-r²SCAN": 41, "r²SCAN": 37}}}}, {"charge": 0, "net_spin_μB": 2, "structure_in_HSE06": {"point_group_within_0.04_Å": "1", "in_words": "One Os has 6 O at 1.91 to 2.15 Å, and lies 0.26 Å from a site of Zr, which in the perfect crystal has 7 neighbours at a mean 2.15 Å. The largest moments, in μB, are 1.52 on Os and 0.14 on O.", "nearest_atoms_Å": ["Os 0.00 0.00 0.00", "O -1.61 1.03 -0.08", "O -0.74 -0.82 -1.66", "O -1.02 -1.51 0.91", "O 1.56 -1.15 -0.68", "O 1.12 1.44 -1.00", "O 0.72 1.25 1.58"]}, "Bader_charges_and_volumes_in_HSE06": "Os +2.10 e and 12.1 Å³", "elastic_dipole_eV": {"HSE06": [-2.2, -6.2, 0.5, -0.4, 2.5, -4.3], "DD-r²SCAN": [-1.7, -6.5, 1.3, -0.4, 2.3, -4.3], "r²SCAN": [-1.7, -6.1, 1.1, -0.3, 2.0, -4.3]}, "relaxation_volume_Å3": {"HSE06": -1.5, "DD-r²SCAN": -0.6, "r²SCAN": -0.8}, "slopes_of_the_formation_energy": {"meV_per_%_of_biaxial_strain": {"(0 0 1)": {"HSE06": 99, "DD-r²SCAN": 103, "r²SCAN": 96}}, "meV_per_%_of_strain_under_uniaxial_stress": {"[1 0 0]": {"HSE06": 10, "DD-r²SCAN": 2, "r²SCAN": 3}}}}, {"charge": -1, "net_spin_μB": 1, "structure_in_HSE06": {"point_group_within_0.04_Å": "1", "in_words": "One Os has 6 O at 2.00 to 2.20 Å, and lies 0.23 Å from a site of Zr, which in the perfect crystal has 7 neighbours at a mean 2.15 Å. The largest moments, in μB, are 0.82 on Os.", "nearest_atoms_Å": ["Os 0.00 0.00 0.00", "O -1.71 1.03 -0.09", "O -0.75 -0.81 -1.69", "O -1.12 -1.53 0.92", "O 1.12 1.48 -1.03", "O 1.64 -1.18 -0.77", "O 0.69 1.32 1.62"]}, "Bader_charges_and_volumes_in_HSE06": "Os +1.68 e and 13.7 Å³", "elastic_dipole_eV": {"HSE06": [2.3, -4.8, -1.5, 0.0, 0.8, -3.0], "DD-r²SCAN": [3.6, -5.0, 0.7, 0.0, 0.4, -2.9], "r²SCAN": [3.0, -5.0, 0.4, 0.0, 0.3, -2.9]}, "relaxation_volume_Å3": {"HSE06": -0.4, "DD-r²SCAN": 1.5, "r²SCAN": 1.2}, "relaxation_volume_with_the_Fermi_level_at_the_conduction_band_Å3": {"HSE06": 0.1, "DD-r²SCAN": 1.2, "r²SCAN": 1.1}, "slopes_of_the_formation_energy": {"meV_per_%_of_biaxial_strain": {"(0 0 1)": {"HSE06": 13, "DD-r²SCAN": 22, "r²SCAN": 25}}, "meV_per_%_of_strain_under_uniaxial_stress": {"[1 0 0]": {"HSE06": -41, "DD-r²SCAN": -56, "r²SCAN": -50}}}}], "levels": [{"transition": "(+1/0)", "above_the_valence_band_eV": {"HSE06": 2.77, "DD-r²SCAN": 3.14, "r²SCAN": 2.2}, "growth_of_its_distance_from_the_valence_band_meV_per_GPa": {"HSE06": 0, "DD-r²SCAN": 8, "r²SCAN": 5}, "growth_of_its_distance_from_the_conduction_band_meV_per_GPa": {"HSE06": -4, "DD-r²SCAN": -6, "r²SCAN": -5}}, {"transition": "(0/-1)", "above_the_valence_band_eV": {"HSE06": 3.56, "DD-r²SCAN": 3.95, "r²SCAN": 2.88}, "growth_of_its_distance_from_the_valence_band_meV_per_GPa": {"HSE06": 7, "DD-r²SCAN": 14, "r²SCAN": 12}, "growth_of_its_distance_from_the_conduction_band_meV_per_GPa": {"HSE06": -10, "DD-r²SCAN": -12, "r²SCAN": -11}}], "agreement_of_the_methods": "Each of the defect's volumes and slopes has 3 methods. Of the 15 that aren't close to zero, they differ on the sign of 1 (the volume of the charge -1), and their range is a median 31% of the largest size. They agree on the order of the charges' volumes.", "series_in_HSE06": {"hydrostatic_pressure": {"volume_change_%": [-1.5, 0.0, 1.5], "pressure_GPa": [2.91, 0.0, -3.05], "band_gap_eV": [5.294, 5.296, 5.311], "charge_+1": {"change_in_formation_energy_meV": [-34, 0, 19], "the_same_at_the_conduction_band_meV": [-36, 0, 34], "mean_distance_from_Os_to_its_6_nearest_O_Å": [1.976, 1.979, 1.983]}, "charge_0": {"change_in_formation_energy_meV": [-24, 0, 30], "mean_distance_from_Os_to_its_5_nearest_O_Å": [2.01, 2.015, 2.021]}, "charge_-1": {"change_in_formation_energy_meV": [7, 0, 18], "mean_distance_from_Os_to_its_6_nearest_O_Å": [2.095, 2.102, 2.11]}, "(+1/0)_above_the_valence_band_eV": [2.775, 2.765, 2.776], "(0/-1)_above_the_valence_band_eV": [3.587, 3.556, 3.544]}, "biaxial_strain_on_(0 0 1)": {"strain_%": [-2.0, -1.0, 0.0, 1.0, 2.0], "stress_GPa": [-8.19, -4.09, 0.0, 3.97, 7.74], "volume_change_per_unit_strain": 1.05, "band_gap_eV": [5.553, 5.396, 5.296, 5.226, 5.17], "rise_of_the_valence_top_beyond_its_mean_slope_meV": [-42, -12, 0, -10, -36], "charge_+1": {"change_in_formation_energy_meV": [-372, -174, 0, 139, 244], "the_same_at_the_conduction_band_meV": [-115, -74, 0, 68, 117], "mean_distance_from_Os_to_its_6_nearest_O_Å": [1.965, 1.972, 1.979, 1.985, 1.991]}, "charge_0": {"change_in_formation_energy_meV": [-217, -105, 0, 93, 171], "mean_distance_from_Os_to_its_5_nearest_O_Å": [2.001, 2.008, 2.015, 2.023, 2.03]}, "charge_-1": {"change_in_formation_energy_meV": [-12, -10, 0, 16, 32], "mean_distance_from_Os_to_its_6_nearest_O_Å": [2.08, 2.091, 2.102, 2.112, 2.122]}, "(+1/0)_above_the_valence_band_eV": [2.92, 2.834, 2.765, 2.72, 2.693], "(0/-1)_above_the_valence_band_eV": [3.761, 3.651, 3.556, 3.479, 3.417]}, "uniaxial_stress_along_[1 0 0]": {"strain_%": [-1.0, 0.0, 1.0], "stress_GPa": [-2.3, 0.0, 2.43], "volume_change_per_unit_strain": 0.47, "band_gap_eV": [5.296, 5.296, 5.285], "charge_+1": {"change_in_formation_energy_meV": [-41, 0, 40], "the_same_at_the_conduction_band_meV": [-41, 0, 29], "mean_distance_from_Os_to_its_6_nearest_O_Å": [1.978, 1.979, 1.98]}, "charge_0": {"change_in_formation_energy_meV": [-8, 0, 11], "mean_distance_from_Os_to_its_5_nearest_O_Å": [2.013, 2.015, 2.018]}, "charge_-1": {"change_in_formation_energy_meV": [42, 0, -40], "mean_distance_from_Os_to_its_6_nearest_O_Å": [2.1, 2.102, 2.105]}, "(+1/0)_above_the_valence_band_eV": [2.798, 2.765, 2.736], "(0/-1)_above_the_valence_band_eV": [3.606, 3.556, 3.505]}}, "run_times": ["HSE06 relaxation and search for lower states of the perfect supercell, in the DFT code (144 atoms): 37 s on one H200.", "HSE06 relaxation and search for lower states, in the DFT code, 3 runs (144 atoms): 29 to 58 s each on one H100.", "HSE06 relaxations and searches for lower states under strain of the perfect supercell, in the DFT code, 2 runs (144 atoms): 54 to 107 s each on one H100.", "HSE06 relaxations and searches for lower states under strain of the perfect supercell, in the DFT code (144 atoms): 51 s on one H200.", "HSE06 relaxations and searches for lower states under strain, in the DFT code, 3 runs (144 atoms): 175 to 397 s each on one H100.", "DD-r²SCAN relaxation and search for lower states of the perfect supercell, in the DFT code (144 atoms): 49 s on one H200.", "DD-r²SCAN relaxation and search for lower states, in the DFT code, 3 runs (144 atoms): 38 to 76 s each on one H100.", "r²SCAN relaxation and search for lower states of the perfect supercell, in the DFT code (144 atoms): 147 s on 8 vCPUs (AMD EPYC).", "r²SCAN relaxation and search for lower states, in the DFT code, 3 runs (144 atoms): 225 to 616 s each on 8 vCPUs (AMD EPYC)."]}